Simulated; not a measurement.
{"formula": "CsPTeO5", "space_group": "P-1", "property": "Bader charges", "method": {"name": "r²SCAN, with Bader's analysis of the density", "program": "our DFT code", "known_error": "In our tests on over 100 crystals, our DFT code's and VASP's mean charges of an element differed by 0.01 e in the median, and by about 0.3 e at most, in perchlorates, where our DFT code's match a calculation with all the electrons."}, "notes": ["Sites are numbered by element in the order of the structure's list, and are given only where an element's atoms differ by 0.05 e or more.", "A Bader charge is not an oxidation state: in a salt it's usually smaller, and in an alloy it also counts how the atoms share the space.", "Our own script averages the atoms' charges, and gives any maximum of the density on a bond between two like atoms of a non-metal or metalloid to those atoms.", "The values leave out spin–orbit coupling.", "The remaining notes are on the crystal's structure and ground state.", "The gap in r²SCAN is typically 20 to 30% too narrow, by our tests."], "structure": {"cell": {"a": 6.576, "b": 7.312, "c": 7.585, "alpha": 103.03, "beta": 114.08, "gamma": 106.83}, "sites": [["Cs", "2i", 0.187, 0.0351, 0.3263], ["P", "2i", 0.3217, 0.5119, 0.1707], ["Te", "2i", 0.1806, 0.5841, 0.7502], ["O", "2i", 0.0424, 0.6716, 0.4791], ["O", "2i", 0.1059, 0.3907, 0.1966], ["O", "2i", 0.2288, 0.4088, 0.9282], ["O", "2i", 0.3992, 0.7407, 0.2386], ["O", "2i", 0.471, 0.5508, 0.7107]], "relaxed_in": "r²SCAN", "starting_structure": "a guess, made by putting other elements into another crystal's structure, and relaxing or resizing it with learned potentials"}, "values": {"mean_charges_e": {"Cs": 0.91, "P": 3.85, "Te": 2.47, "O": -1.45}, "charges_of_unlike_sites_e": {"O1": -1.21, "O2": -1.5, "O3": -1.46, "O4": -1.57, "O5": -1.49}, "mean_basin_volumes_Å3": {"Cs": 36.5, "P": 2.9, "Te": 18.3, "O": 16.3}}, "ground_state": {"method": "r²SCAN", "program": "our DFT code", "energy_above_hull_meV_per_atom": 0, "magnetic_order": "none"}, "notes_on_the_results": {"notes": ["The basins leave out 5% of the cell, where the density is under 0.001 electrons per bohr³."]}, "run_times": {"this_property": ["Our DFT code, r²SCAN single point with Bader charges (16 atoms, 150 k-points): 32 s on 16 vCPUs (Intel Xeon)."]}}